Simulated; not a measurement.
{"series": "Paramagnetic pairs with a vacancy of N in wurtzite GaN, at the charge +1", "what_changes": "its partner (a small v is a vacancy)", "about": "These values are gathered from the members' own records, and the series may have further members that aren't given here. A pair of members is compared in the methods that have both. The methods disagree on it if two put it in opposite orders, each by more than any stated margin, and it's otherwise too close to tell if one is within that margin. Signs are counted likewise. A percentage is null where the mean size is within the margin. Agreement between methods doesn't show that they're right.", "quantities": [{"quantity": "the principal hyperfine coupling of ⁶⁹Ga, for the shell and along the axis where it's largest in HSE06, in MHz", "methods_and_checks": ["These are calculated by DFT in VASP, in HSE06, a dielectric-dependent PBE0, r²SCAN and PBEsol, all at HSE06's static structure, with no spin–orbit coupling. Even in the hybrids, a small isotropic part can be off by tens of per cent or more for that reason, as each record's tests on radicals show. Each cell has one k-point. For the same spin density a coupling goes as 1/S. Against measured couplings, HSE06's median error in size was 7% for nuclei other than transition-metal guests' own, which passed our check, and 39% for those, which missed it: d³ and d⁵ ions were too small, and the d⁷ and d⁸ ions of Co, Ni and Cu too large."], "members": [{"member": "Be_Ga, S = 1/2", "note": "never the lowest charge", "HSE06": 228.0, "DD-PBE0": 229.0, "r²SCAN": 246.0, "PBEsol": 252.0}, {"member": "Ca_Ga, S = 1/2", "HSE06": 176.0, "DD-PBE0": 177.0, "r²SCAN": 196.0, "PBEsol": 201.0}, {"member": "Cd_Ga, S = 1/2", "note": "never the lowest charge. In PBEsol this coupling differs between the one k-point and a mesh by 11% of the larger.", "HSE06": 108.0, "DD-PBE0": 111.0, "r²SCAN": 118.0, "PBEsol": 136.0}, {"member": "Fe_Ga, S = 5/2", "HSE06": 24.3, "DD-PBE0": 25.7, "r²SCAN": 30.4, "PBEsol": 29.3}, {"member": "Ge_Ga, S = 1/2", "HSE06": 309.0, "DD-PBE0": 310.0, "r²SCAN": 328.0, "PBEsol": 319.0}, {"member": "H_i, S = 1/2", "note": "never the lowest charge", "HSE06": 870.0, "DD-PBE0": 871.0, "r²SCAN": 920.0, "PBEsol": 873.0}, {"member": "Mg_Ga, S = 1/2", "note": "never the lowest charge", "HSE06": 156.0, "DD-PBE0": 157.0, "r²SCAN": 169.0, "PBEsol": 182.0}, {"member": "Mn_Ga, S = 2", "HSE06": 21.4, "DD-PBE0": 22.0, "r²SCAN": 25.2, "PBEsol": 25.2}, {"member": "O_N, S = 1/2", "HSE06": 1874.0, "DD-PBE0": 1843.0, "r²SCAN": 1896.0, "PBEsol": 1684.0}, {"member": "S_N, S = 1/2", "HSE06": 1010.0, "DD-PBE0": 1005.0, "r²SCAN": 1022.0, "PBEsol": 966.0}, {"member": "Sn_Ga, S = 1/2", "HSE06": 781.0, "DD-PBE0": 776.0, "r²SCAN": 819.0, "PBEsol": 767.0}, {"member": "Zn_Ga, S = 1/2", "note": "never the lowest charge", "HSE06": 212.0, "DD-PBE0": 214.0, "r²SCAN": 231.0, "PBEsol": 235.0}, {"member": "v_Ga, S = 1/2", "HSE06": -111.0, "DD-PBE0": -106.0, "r²SCAN": -111.0, "PBEsol": -86.2}], "agreement": {"margin": 1.0, "all methods": {"on_each_member's_sign": {"agree": 13, "disagree": 0}, "on_each_pair's_order": {"agree": 78, "disagree": 0}}, "DD-PBE0 against HSE06": {"on_each_member's_sign": {"agree": 13, "disagree": 0}, "on_each_pair's_order": {"agree": 78, "disagree": 0}, "mean_difference": -1.85, "mean_absolute_difference_as_percent_of_the_mean_size": 1.0, "mean_absolute_difference_in_changes_between_members_as_percent_of_their_mean_size": 1.3}, "r²SCAN against HSE06": {"on_each_member's_sign": {"agree": 13, "disagree": 0}, "on_each_pair's_order": {"agree": 78, "disagree": 0}, "mean_difference": 17.8, "mean_absolute_difference_as_percent_of_the_mean_size": 3.9, "mean_absolute_difference_in_changes_between_members_as_percent_of_their_mean_size": 2.6}, "PBEsol against HSE06": {"on_each_member's_sign": {"agree": 13, "disagree": 0}, "on_each_pair's_order": {"agree": 78, "disagree": 0}, "mean_difference": -5.8, "mean_absolute_difference_as_percent_of_the_mean_size": 7.2, "mean_absolute_difference_in_changes_between_members_as_percent_of_their_mean_size": 8.6}}}, {"quantity": "the principal hyperfine coupling of ¹⁴N, for the shell and along the axis where it's largest in HSE06, in MHz", "methods_and_checks": ["These are calculated by DFT in VASP, in HSE06, a dielectric-dependent PBE0, r²SCAN and PBEsol, all at HSE06's static structure, with no spin–orbit coupling. Even in the hybrids, a small isotropic part can be off by tens of per cent or more for that reason, as each record's tests on radicals show. Each cell has one k-point. For the same spin density a coupling goes as 1/S. Against measured couplings, HSE06's median error in size was 7% for nuclei other than transition-metal guests' own, which passed our check, and 39% for those, which missed it: d³ and d⁵ ions were too small, and the d⁷ and d⁸ ions of Co, Ni and Cu too large."], "members": [{"member": "Be_Ga, S = 1/2", "note": "never the lowest charge. In PBEsol this coupling differs between the one k-point and a mesh by 22% of the larger.", "HSE06": 11.4, "DD-PBE0": 11.2, "r²SCAN": 12.7, "PBEsol": 10.6}, {"member": "Ca_Ga, S = 1/2", "note": "In PBEsol this coupling differs between the one k-point and a mesh by 25% of the larger.", "HSE06": 10.2, "DD-PBE0": 10.2, "r²SCAN": 11.7, "PBEsol": 10.0}, {"member": "Cd_Ga, S = 1/2", "note": "never the lowest charge. In PBEsol this coupling differs between the one k-point and a mesh by 27% of the larger.", "HSE06": 7.6, "DD-PBE0": 7.44, "r²SCAN": 8.6, "PBEsol": 7.01}, {"member": "Fe_Ga, S = 5/2", "HSE06": 6.44, "DD-PBE0": 6.29, "r²SCAN": 7.73, "PBEsol": 5.6}, {"member": "Ge_Ga, S = 1/2", "HSE06": 30.3, "DD-PBE0": 30.2, "r²SCAN": 32.5, "PBEsol": 29.7}, {"member": "H_i, S = 1/2", "note": "never the lowest charge", "HSE06": 24.7, "DD-PBE0": 24.6, "r²SCAN": 26.4, "PBEsol": 23.9}, {"member": "Mg_Ga, S = 1/2", "note": "never the lowest charge. In PBEsol this coupling differs between the one k-point and a mesh by 25% of the larger.", "HSE06": 8.63, "DD-PBE0": 8.52, "r²SCAN": 9.85, "PBEsol": 8.29}, {"member": "Mn_Ga, S = 2", "HSE06": -6.96, "DD-PBE0": -6.06, "r²SCAN": -4.98, "PBEsol": -3.97}, {"member": "O_N, S = 1/2", "HSE06": 20.1, "DD-PBE0": 19.9, "r²SCAN": 21.7, "PBEsol": 18.7}, {"member": "S_N, S = 1/2", "HSE06": 30.4, "DD-PBE0": 30.0, "r²SCAN": 31.9, "PBEsol": 28.3}, {"member": "Sn_Ga, S = 1/2", "note": "In PBEsol this coupling differs between the one k-point and a mesh by 11% of the larger.", "HSE06": 28.6, "DD-PBE0": 28.5, "r²SCAN": 29.1, "PBEsol": 28.6}, {"member": "Zn_Ga, S = 1/2", "note": "never the lowest charge. In PBEsol this coupling differs between the one k-point and a mesh by 26% of the larger.", "HSE06": 9.33, "DD-PBE0": 9.24, "r²SCAN": 10.6, "PBEsol": 8.98}, {"member": "v_Ga, S = 1/2", "HSE06": 114.0, "DD-PBE0": 108.0, "r²SCAN": 132.0, "PBEsol": 79.4}], "agreement": {"margin": 1.0, "all methods": {"on_each_member's_sign": {"agree": 13, "disagree": 0}, "on_each_pair's_order": {"agree": 72, "disagree": 0, "too_close_to_tell": 6}}, "DD-PBE0 against HSE06": {"on_each_member's_sign": {"agree": 13, "disagree": 0}, "on_each_pair's_order": {"agree": 74, "disagree": 0, "too_close_to_tell": 4}, "mean_difference": -0.516, "mean_absolute_difference_as_percent_of_the_mean_size": 2.8, "mean_absolute_difference_in_changes_between_members_as_percent_of_their_mean_size": 4.3}, "r²SCAN against HSE06": {"on_each_member's_sign": {"agree": 13, "disagree": 0}, "on_each_pair's_order": {"agree": 73, "disagree": 0, "too_close_to_tell": 5}, "mean_difference": 2.7, "mean_absolute_difference_as_percent_of_the_mean_size": 11.4, "mean_absolute_difference_in_changes_between_members_as_percent_of_their_mean_size": 11.2}, "PBEsol against HSE06": {"on_each_member's_sign": {"agree": 13, "disagree": 0}, "on_each_pair's_order": {"agree": 73, "disagree": 0, "too_close_to_tell": 5}, "mean_difference": -3.05, "mean_absolute_difference_as_percent_of_the_mean_size": 14.8, "mean_absolute_difference_in_changes_between_members_as_percent_of_their_mean_size": 23.5}}}]}